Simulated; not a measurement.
{"series": "Adsorption of substituted benzenes on bare CoSi₂(111), ending in a Si–Co–Si trilayer", "what_changes": "the substituent", "about": "These values are gathered from the members' own records, and the series may have further members that aren't given here. A pair of members is compared in the methods that have both. The methods disagree on it if two put it in opposite orders, each by more than any stated margin, and it's otherwise too close to tell if one is within that margin. Signs are counted likewise. A percentage is null where the mean size is within the margin. Agreement between methods doesn't show that they're right.", "quantities": [{"quantity": "adsorption energy, in eV", "methods_and_checks": ["Plane-wave PAW DFT, with one adsorbate in a periodic slab's cell. A learned potential proposed the poses, r²SCAN+rVV10 relaxed the best, and the other functionals took its lowest structure, which they relaxed again on metals and left as it was elsewhere, so another form may be lower in them. Each value is for the lowest structure found in which the adsorbate stays whole, counted from the clean slab and the free adsorbate, and is negative for binding. A member that reacted in every start, or in effect in its lowest structure, is missing. Reactions weren't searched for and no barrier was calculated, so a member with no remark on a lower product may be only metastable too. Members can also differ in their cell, as each one's coverage shows, and unlike surfaces in their slab's thickness and in how fully they're ended."], "members": [{"member": "C6H6", "note": "0.9 per nm²; C bonded to the surface's Co at 2.14 Å; its class is unchecked against measurements", "r²SCAN+rVV10": -1.05, "rev-vdW-DF2": -0.37, "vdW-DF2": 2.35}, {"member": "aniline", "note": "0.9 per nm²; N bonded to the surface's Si at 1.99 Å; its class is unchecked against measurements", "r²SCAN+rVV10": -1.3, "rev-vdW-DF2": -1.09, "vdW-DF2": -0.65}, {"member": "phenol", "note": "0.9 per nm²; C bonded to the surface's Si at 1.96 Å; its class is unchecked against measurements", "r²SCAN+rVV10": -0.84, "rev-vdW-DF2": -0.59, "vdW-DF2": 0.6}], "agreement": {"margin": 0.05, "all methods": {"on_each_member's_sign": {"agree": 1, "disagree": 2}, "on_each_pair's_order": {"agree": 2, "disagree": 1}}, "rev-vdW-DF2 against r²SCAN+rVV10": {"on_each_member's_sign": {"agree": 3, "disagree": 0}, "on_each_pair's_order": {"agree": 2, "disagree": 1}, "mean_difference": 0.38, "mean_absolute_difference_as_percent_of_the_mean_size": 35.7, "mean_absolute_difference_in_changes_between_members_as_percent_of_their_mean_size": 102.2}, "vdW-DF2 against r²SCAN+rVV10": {"on_each_member's_sign": {"agree": 1, "disagree": 2}, "on_each_pair's_order": {"agree": 2, "disagree": 1}, "mean_difference": 1.83, "mean_absolute_difference_as_percent_of_the_mean_size": 172.1, "mean_absolute_difference_in_changes_between_members_as_percent_of_their_mean_size": 597.8}}}]}